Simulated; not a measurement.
{"material": "Fm-3m Au(111) on Fm-3m K₂Pt(111)", "family": "metals on semiconductors and insulators", "design": {"substrate": "K2Pt", "film": "Au", "fit": 1}, "method": "One abrupt interface between two stoichiometric slabs in vacuum, at 0 K, with the film strained to the substrate. Indices are on the axes of each space group's standard setting. Each crystal was relaxed beforehand in r²SCAN+rVV10 in VASP. The learned potential PET-MAD ranked its faces and endings, and with D3 chose the arrangement, and but for magnetic metals and some other magnets set the film's thinning and inner displacements and each slab's far face, which DFT holds as they are. r²SCAN+rVV10 in our DFT code (PAW, 480 eV, dipole correction) relaxed up to 6 Å on each side of the interface, and the same atoms of each slab alone, for up to three pairs of endings. The values are those of the pair with the highest work of separation less the cost of its two cuts, which is the potential's less what the bare slabs gain in DFT. Band edges are those of the unstrained bulk crystals in HSE06, plus any spin–orbit shift from r²SCAN in VASP, lined up by the atoms' potentials in each slab's middle, and followed to the interface along any field there.", "check_against_measurements": {"summary": "The barriers were compared with published measurements on 249 pairs, whatever face was measured and with a pair's two barriers related by its measured gap, and were 0.45 eV off for electrons and 0.53 for holes (root mean square), with the largest misses on wide gaps. Their differences between two substrates under one metal beat predicting none, though for electrons only narrowly without the gaps of over 5 eV, but those between two metals on one substrate didn't: they were 0.44 eV off against 0.38, though 70% of those measured at 0.2 eV or more had the right sign. The works were compared with those of 62 pairs, mostly from liquid drops on ceramics or glass and then raised by 28% (the median by which the solid metals' calculated surface energies exceed their liquids' measured surface tensions), and were 0.76 J/m² too high on average, most of all on nitrides, SiC and diamond, and their differences were worse than predicting none (1.04 against 0.54 J/m²). The dipole is unchecked. Where two metals' barriers were calculated to differ by 0.65 eV or more, the measured difference was typically a third of that, so a ranking of metals is the calculation's, and may not hold in real contacts. The 25 electron barriers that were calculated at 0.6 eV or less, with 1.5 eV or more for holes, were 0.5 eV too low on average. About a fifth of the library was added after this comparison: most of its magnets, ordered alloys and semimetals, every crystal of over 24 atoms, and those with Pr, Nd or a noble gas. Eleven electron barriers with those metals, seven of them Cr's, were then 0.77 eV off, or 0.43 without Cr on BN, which was 2.2 eV too low. Three more were stopped unfinished.", "properties": {"electron barrier": {"bar": "missed, with an error in a change of substrate of 0.63 eV, against a bar of 0.40 and 1.31 for predicting no change", "least_change_taken_as_resolved": "0.65 eV"}, "hole barrier": {"bar": "missed, with an error in a change of substrate of 0.80 eV, against a bar of 0.40 and 1.71 for predicting no change", "least_change_taken_as_resolved": "0.8 eV"}}, "failed": {"a barrier's change between two metals on one substrate": "an error of 0.44 eV, against a bar of 0.40 and 0.38 for predicting no change", "work of separation": "an error in a change of 1.04 J/m², against a bar of 0.45 and 0.54 for predicting no change"}}, "warnings": ["Nothing tests how far the two crystals would react in time, or whether this interface could be grown. Other faces, endings or oxygen contents can give very different values."], "caution": "Some of these results are doubtful; see the notes after them.", "substrate": {"formula": "K2Pt", "space_group": "Fm-3m", "lattice_lengths_A": [7.495, 7.495, 7.495], "face": "(111)", "cells_in_the_ending": 1, "outer_planes_before_relaxing": "K, Pt at 1.1 Å, K at 2.2 Å", "on_the_relaxed_bare_face": "each element's outermost atom lies at a depth of 0.0 Å for K and 1.1 Å for Pt", "hse06_gap_eV": 1.82, "r2scan_rvv10_gap_without_spin_orbit_coupling_eV": 1.55, "spin_orbit_coupling_included": true, "bare_ionisation_energy_eV": 3.04, "bare_electron_affinity_eV": 1.22}, "film": {"formula": "Au", "space_group": "Fm-3m", "lattice_lengths_A": [4.112, 4.112, 4.112], "face": "(111)", "cells_in_the_ending": 1, "outer_planes_before_relaxing": "Au, Au at 2.4 Å", "note": "The lattice lengths are the unstrained crystal's, and the bare levels the strained film's.", "bare_work_function_eV": 5.23}, "fit": "13 cells of Au(111) on 4 of K₂Pt(111), with [4-1-3] along [10-1], in 97.3 Å² and 137 atoms; the film is strained by +1.1% and +1.1% in the plane and −1.6% along its normal", "values": {"electron_barrier_eV": 0.8, "hole_barrier_eV": 1.02, "work_of_separation_J_per_m2": 0.95, "shortest_distance_across_A": 2.69, "interface_dipole_eV": 3.21}, "standard_errors": {}, "definitions": {"electron_barrier_eV": "The substrate's conduction edge less the Fermi level.", "hole_barrier_eV": "The Fermi level less the substrate's valence edge.", "work_of_separation_J_per_m2": "The energy to part the interface into two relaxed slabs, with the film still strained.", "shortest_distance_across_A": "The shortest distance between an atom of the substrate and one of the film.", "interface_dipole_eV": "How far joining raises the film's levels against the substrate's, from where a common vacuum level puts them."}, "search": ["the learned potential PET-MAD, with D3's dispersion, relaxed 32 placings, and has a work of separation of 0.71 J/m² for this one", "K₂Pt ends, before relaxing and in one cell of its face, in K, Pt at 1.1 Å, K at 2.2 Å"], "other_endings": [], "bonding": "shortest distance across 2.69 Å (Au–Pt, the film's atom first); contacts within 1.17 times their covalent radii and 0.7 Å of both atoms' shortest: Au–Pt 7.2 per nm² at 2.69–2.88 Å, Au–K 11.3 per nm² at 2.93–3.57 Å", "structure": {"cell_A": [[10.6, 0.0, 0.0], [-5.3, 9.18, 0.0], [0.0, 0.0, 50.4]], "symbols": "K Pt K K Pt K K Pt K K Pt K K Pt K K Pt K K Pt K K Pt K K Pt K K Pt K K Pt K K Pt K K Pt K K Pt K K Pt K K Pt K K Pt K K Pt K K Pt K K Pt K K Pt K K Pt K K Pt K K Pt K Au Au Au Au Au Au Au Au Au Au Au Au Au Au Au Au Au Au Au Au Au Au Au Au Au Au Au Au Au Au Au Au Au Au Au Au Au Au Au Au Au Au Au Au Au Au Au Au Au Au Au Au Au Au Au Au Au Au Au Au Au Au Au Au Au", "substrate_atoms": 72, "positions_from_the_learned_potential_A": [[0.01, 0.01, 7.13], [2.66, 1.54, 8.29], [0.01, 3.07, 9.37], [2.65, 1.53, 11.52], [0.0, 3.06, 12.59], [0.0, 0.0, 13.67], [0.0, 3.06, 15.83], [0.0, 0.0, 16.91], [2.65, 1.53, 18.0], [0.0, 0.0, 20.16], [2.65, 1.53, 21.24], [0.0, 3.06, 22.32], [2.65, 1.53, 24.49], [-0.0, 3.06, 25.57], [5.3, 9.17, 26.7], [0.01, 3.06, 28.91], [5.3, 9.17, 29.84], [2.62, 1.5, 31.0], [-2.64, 4.6, 7.13], [0.01, 6.13, 8.29], [-2.64, 7.66, 9.37], [0.0, 6.12, 11.52], [-2.65, 7.65, 12.59], [-2.65, 4.59, 13.67], [-2.65, 7.65, 15.83], [-2.65, 4.59, 16.91], [-0.0, 6.12, 18.0], [-2.65, 4.59, 20.16], [0.0, 6.12, 21.24], [-2.65, 7.65, 22.32], [0.0, 6.12, 24.49], [-2.65, 7.65, 25.57], [7.95, 4.59, 26.7], [-2.63, 7.65, 28.92], [-2.63, 4.59, 29.83], [0.06, 6.11, 31.03], [5.31, 0.01, 7.13], [7.96, 1.54, 8.29], [5.31, 3.07, 9.37], [7.95, 1.53, 11.52], [5.3, 3.06, 12.59], [5.3, 0.0, 13.67], [5.3, 3.06, 15.83], [5.3, 0.0, 16.91], [7.95, 1.53, 18.0], [5.3, 0.0, 20.16], [7.95, 1.53, 21.24], [5.3, 3.06, 22.32], [7.95, 1.53, 24.49], [5.3, 3.06, 25.57], [0.0, 9.17, 26.73], [5.31, 3.06, 28.93], [-0.0, 9.17, 29.89], [7.96, 1.57, 31.04], [2.66, 4.6, 7.13], [5.31, 6.13, 8.29], [2.66, 7.66, 9.37], [5.3, 6.12, 11.52], [2.65, 7.65, 12.59], [2.65, 4.59, 13.67], [2.65, 7.65, 15.83], [2.65, 4.59, 16.91], [5.3, 6.12, 18.0], [2.65, 4.59, 20.16], [5.3, 6.12, 21.24], [2.65, 7.65, 22.32], [5.3, 6.12, 24.49], [2.65, 7.65, 25.57], [2.66, 4.58, 26.7], [2.65, 7.66, 28.92], [2.67, 4.57, 29.84], [5.31, 6.12, 31.04], [9.2, 1.55, 43.27], [-1.81, 3.2, 40.89], [7.56, 2.02, 38.56], [9.2, 1.55, 36.2], [-1.78, 3.21, 33.81], [6.35, 0.85, 43.27], [5.94, 2.49, 40.89], [4.71, 1.32, 38.56], [6.31, 0.84, 36.2], [5.93, 2.49, 33.78], [3.09, 7.91, 43.27], [7.98, 0.37, 40.89], [1.45, 8.38, 38.56], [3.08, 7.89, 36.25], [7.95, 0.32, 33.91], [3.49, 0.14, 43.27], [3.08, 1.79, 40.89], [1.86, 0.61, 38.56], [3.5, 0.1, 36.21], [3.11, 1.78, 33.97], [0.23, 7.2, 43.27], [-0.18, 8.85, 40.89], [-1.4, 7.67, 38.56], [0.24, 7.22, 36.2], [-0.18, 8.84, 33.68], [2.27, 5.08, 43.27], [1.86, 6.73, 40.89], [0.63, 5.55, 38.56], [2.26, 5.07, 36.19], [1.89, 6.7, 33.8], [-4.66, 8.61, 43.27], [0.23, 1.08, 40.89], [4.3, 9.09, 38.56], [-4.65, 8.63, 36.2], [0.22, 1.08, 33.73], [-2.62, 6.5, 43.27], [-3.03, 8.14, 40.89], [6.34, 6.97, 38.56], [-2.65, 6.5, 36.24], [-3.04, 8.13, 33.76], [-0.58, 4.38, 43.27], [-0.99, 6.02, 40.89], [-2.22, 4.85, 38.56], [-0.58, 4.37, 36.22], [-1.04, 6.04, 33.93], [1.45, 2.26, 43.27], [1.05, 3.91, 40.89], [-0.18, 2.73, 38.56], [1.43, 2.26, 36.21], [1.04, 3.89, 33.75], [5.12, 5.79, 43.27], [4.72, 7.44, 40.89], [3.49, 6.26, 38.56], [5.11, 5.78, 36.19], [4.71, 7.48, 33.87], [7.16, 3.67, 43.27], [6.75, 5.32, 40.89], [5.53, 4.14, 38.56], [7.17, 3.65, 36.21], [6.77, 5.28, 33.83], [4.31, 2.96, 43.27], [3.9, 4.61, 40.89], [2.67, 3.44, 38.56], [4.32, 2.99, 36.24], [3.88, 4.59, 33.76]], "relaxed_positions_A": [[0.01, 0.01, 7.13], [2.66, 1.54, 8.29], [0.01, 3.07, 9.37], [2.65, 1.53, 11.52], [0.0, 3.06, 12.59], [0.0, 0.0, 13.67], [0.0, 3.06, 15.83], [0.0, 0.0, 16.91], [2.65, 1.53, 18.0], [0.0, 0.0, 20.16], [2.65, 1.53, 21.24], [0.0, 3.06, 22.32], [2.65, 1.53, 24.49], [0.0, 3.06, 25.57], [5.23, 9.13, 26.66], [0.08, 3.11, 28.97], [5.54, 8.87, 31.2], [2.67, 1.65, 30.82], [-2.64, 4.6, 7.13], [0.01, 6.13, 8.29], [-2.64, 7.66, 9.37], [0.0, 6.12, 11.52], [-2.65, 7.65, 12.59], [-2.65, 4.59, 13.67], [-2.65, 7.65, 15.83], [-2.65, 4.59, 16.91], [0.0, 6.12, 18.0], [-2.65, 4.59, 20.16], [0.0, 6.12, 21.24], [-2.65, 7.65, 22.32], [0.0, 6.12, 24.49], [-2.65, 7.65, 25.57], [7.96, 4.6, 26.43], [-2.72, 7.7, 28.96], [-2.64, 4.52, 29.43], [-0.4, 6.12, 30.75], [5.31, 0.01, 7.13], [7.96, 1.54, 8.29], [5.31, 3.07, 9.37], [7.95, 1.53, 11.52], [5.3, 3.06, 12.59], [5.3, 0.0, 13.67], [5.3, 3.06, 15.83], [5.3, 0.0, 16.91], [7.95, 1.53, 18.0], [5.3, 0.0, 20.16], [7.95, 1.53, 21.24], [5.3, 3.06, 22.32], [7.95, 1.53, 24.49], [5.3, 3.06, 25.57], [0.08, 9.06, 26.83], [5.34, 2.93, 28.77], [-0.03, 9.25, 30.33], [8.01, 1.79, 30.82], [2.66, 4.6, 7.13], [5.31, 6.13, 8.29], [2.66, 7.66, 9.37], [5.3, 6.12, 11.52], [2.65, 7.65, 12.59], [2.65, 4.59, 13.67], [2.65, 7.65, 15.83], [2.65, 4.59, 16.91], [5.3, 6.12, 18.0], [2.65, 4.59, 20.16], [5.3, 6.12, 21.24], [2.65, 7.65, 22.32], [5.3, 6.12, 24.49], [2.65, 7.65, 25.57], [2.65, 4.7, 26.66], [2.7, 7.7, 30.05], [2.42, 4.77, 31.21], [5.51, 5.69, 30.79], [9.22, 1.53, 42.85], [-1.79, 3.17, 40.47], [7.58, 2.0, 38.13], [9.19, 1.52, 35.82], [-1.82, 3.3, 33.52], [6.36, 0.82, 42.85], [5.95, 2.47, 40.47], [4.73, 1.29, 38.13], [6.29, 0.84, 35.8], [5.99, 2.5, 33.42], [3.1, 7.88, 42.85], [7.99, 0.35, 40.47], [1.46, 8.35, 38.13], [3.12, 7.86, 35.81], [7.9, 0.3, 33.55], [3.51, 0.11, 42.85], [3.1, 1.76, 40.47], [1.87, 0.59, 38.13], [3.53, -0.0, 35.8], [3.2, 1.73, 33.7], [0.25, 7.18, 42.85], [-0.16, 8.82, 40.47], [-1.39, 7.65, 38.13], [0.33, 7.25, 35.78], [-0.16, 8.88, 33.04], [2.28, 5.06, 42.85], [1.88, 6.7, 40.47], [0.65, 5.53, 38.13], [2.26, 5.07, 35.77], [1.86, 6.68, 33.3], [-4.65, 8.59, 42.85], [0.25, 1.05, 40.47], [4.32, 9.06, 38.13], [-4.64, 8.65, 35.77], [0.16, 1.23, 33.41], [-2.61, 6.47, 42.85], [-3.02, 8.12, 40.47], [6.36, 6.94, 38.13], [-2.68, 6.5, 35.88], [-3.11, 8.21, 33.2], [-0.57, 4.35, 42.85], [-0.98, 6.0, 40.47], [-2.2, 4.82, 38.13], [-0.55, 4.41, 35.83], [-1.08, 6.21, 33.65], [1.47, 2.23, 42.85], [1.06, 3.88, 40.47], [-0.17, 2.7, 38.13], [1.42, 2.27, 35.8], [0.95, 3.96, 33.36], [5.14, 5.76, 42.85], [4.73, 7.41, 40.47], [3.5, 6.23, 38.13], [5.1, 5.81, 35.78], [4.69, 7.47, 33.41], [7.18, 3.64, 42.85], [6.77, 5.29, 40.47], [5.54, 4.12, 38.13], [7.17, 3.63, 35.85], [6.82, 5.32, 33.55], [4.32, 2.94, 42.85], [3.92, 4.58, 40.47], [2.69, 3.41, 38.13], [4.33, 3.0, 35.87], [3.95, 4.52, 33.44]], "largest_force_eV_per_A": 0.04}, "notes_on_the_results": {"known_limit": "Against measurements of liquid metals on crystals with a gap, this method's works of separation did worse than predicting no change. They are those of ideal, clean faces, and can be many times the measured ones, above all on diamond, SiC and nitrides. Our DFT code often warns that a k-mesh, which is shifted off Γ, lacks the crystal's symmetry. For 107 bulk crystals with that warning, the HSE06 gaps were within 0.1 eV of VASP's. Its effect on the slabs is untested. ", "warnings": ["The joined cell has rearranged, moving an atom of Pt in K₂Pt by 1.4 Å, and another search could end elsewhere."]}, "run_times": ["structure search with the learned potential PET-MAD and D3 (137 atoms): 97 s on 16 vCPUs (AMD EPYC).", "r²SCAN+rVV10 potentials and edges of a bulk crystal in our DFT code (3 atoms): 7 s on 16 vCPUs (AMD EPYC).", "HSE06 band edges of a bulk crystal in our DFT code (3 atoms): 7 s on 16 vCPUs (AMD EPYC).", "r²SCAN+rVV10 relaxation of a slab in our DFT code, 3 runs (65 to 137 atoms): 53 to 859 s each on 16 vCPUs (AMD EPYC).", "r²SCAN+rVV10 single point of a slab in our DFT code (137 atoms): 379 s on 60 vCPUs (Intel Xeon).", "r²SCAN+rVV10 single point of a slab in our DFT code, 2 runs (65 to 72 atoms): 161 to 287 s each on 16 vCPUs (Intel Xeon)."]}